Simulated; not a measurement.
{"series": "Thermal ALD on Ir(100) from Ir(C2H4)2(acac)", "what_changes": "the co-reactant", "about": "These values are gathered from the members' own records, and the series may have further members that aren't given here. A pair of members is compared in the methods that have both. The methods disagree on it if two put it in opposite orders, each by more than any stated margin, and it's otherwise too close to tell if one is within that margin. Signs are counted likewise. A percentage is null where the mean size is within the margin. Agreement between methods doesn't show that they're right.", "quantities": [{"quantity": "the lowest temperature at which the film grows, limited or not, in K", "methods_and_checks": ["Our own mean-field simulations of thermal ALD on one face of the film, every 25 °C from 50 to 650 °C, with rate constants from plane-wave DFT: rev-vdW-DF2's structures and vibrations, and each functional's single points. Doses are 10 Pa of the precursor for 2 s and 100 Pa of each co-reactant for 10 s. optB88-vdW is close kin to rev-vdW-DF2, and RPBE has no dispersion, which can give a molecule a false barrier to landing. The model has only the film's own surface and buries free carbon only where a quantity says so, so it can miss the decomposition that ends a real window. It assumes that by-products never return, so that an uphill cycle can run, that a dose of Si or B limits itself, and that just one layer of a compound film can react in a cycle, and mixes freely. It also assumes that H and a co-reactant's own species don't crowd the precursor's, though in DFT's layers they do. Many windows rest on that, so a note gives rev-vdW-DF2's value with shared crowding where it differs. Each cycle has its own list of steps, whose choice can change a carbon-bearing precursor's growth hundreds of times, and decide whether there is any. A full layer can jam, since a step's products need their whole size in it, which can give a false lack of growth. Growth can be very sensitive to those sizes: making one residue 7% smaller cut one cycle's a hundredfold, and giving fragments that differ only in H their own sizes, in place of one, moved some onsets by over 200 K, in several functionals alike. Growth counts as the film's where it's near its composition, the precursor doesn't go on depositing with its residues, and no one foreign solid stays favoured, with over one atom a nm² of its foreign elements on the face, through all the doses (in unlimited growth, the precursor's) of the last cycle, or of most of the last ones where they swing. One usually is after some dose, so a real film may be impure. Growth doesn't count as self-limited where a longer dose of the precursor, or of a co-reactant with Al or Zn, was found to raise the deposit steeply, to several layers. All four functionals put every checked deposition from a halide, a carbonyl or RuO4 too far uphill, by about half of its enthalpy's mean size, so a lack of growth, or etching, may be false even where they agree. This model missed our pass mark against published processes (70% of each outcome right, and temperatures within 50 K, better than guessing their median and 75% in order). So did an earlier version, whose cases guided its changes. It ran at its own doses, on flat faces, and is fitted to no case, but wasn't built blind to any. Growth counted, self-limited or not, at any temperature that the paper tried, unless one foreign solid stayed favoured. The figures are rev-vdW-DF2's. Its new cases are too few for a pass. Of 6 processes that grew the metal, it grew it in 3, but all of those are just old cases with one more dose. In 6 that grew an oxide or a nitride, it grew no metal, but nothing else either. For 7 precursors, its temperatures of decomposition were a mean 219 K from the published ones (42% of the absolute temperature; +162 K with its sign), or 120 K (23%; +40 K) if their carbon can become graphite, against 85 K for guessing their median. Many of the published ones are only upper bounds, and one is disputed. On the old cases, which are no test of the changes, it grew the metal in 19 of the 24 that did (RPBE in 4, and rev-vdW-DF2 in 2 if every adsorbate crowds every other), and wrongly in 3 of the 11 that didn't. It was off by 78 K (16%; +58 K) in 18 lowest reported temperatures of growth, against 47 K for guessing, and by 267 K (50%; +255 K) in 8 of decomposition, or 126 K (24%; +37 K) with graphite, against 86 K. Temperatures outside 50 to 650 °C count as those ends, and without graphite 9 of the 15 precursors didn't decompose below 650 °C. Most of the processes that grew the metal burn the ligands of Ru, Rh or Ir, and none confirms the model's growth from a chloride, or of a silicide or an aluminide. The model also missed our pass mark on published processes for Co, Cu, Ni, Pt, W and four nitrides, with no silicide or aluminide among them. They were listed beforehand, but the model was then changed after runs on closely related cycles, and a few weren't calculated. In rev-vdW-DF2 it grew the metal in 13 of 15 that did (7 if every adsorbate crowds every other, and 4 in RPBE), though two of those were only a Cu precursor's own decomposition. The count stayed at 13 until more of nitrogen's steps were added, which made it 14, but that came after these results had been seen, so the gain is no test. It grew the metal in just 2 of 12 more that had been set aside as poorer tests. It grew a conducting nitride in 2 of 10 that did, and only from 450 °C. Of 28 that gave an oxide, another nitride or nothing, it wrongly grew the conductor in 11 (4 with that crowding), and nothing in 14. With O₂ or O₃ as the only co-reactant, all 12 processes of Co, Cu, Ni and W really gave oxides, but it gave the metal in 7. It was off by a mean 122 K (23% of the absolute temperature; +89 K with its sign) in 11 lowest reported temperatures of growth, most of all on the nitrides, against 79 K for guessing their median. In 11 temperatures of decomposition, many only bounds and none on Cu or Ni, it was off by 264 K (51%; +264 K), or 135 K (26%; +84 K) with graphite, against 66 K. Those figures count as 650 °C the 2 that didn't grow below that, and the 7 that didn't decompose (1 with graphite)."], "members": [{"member": "B2H6", "note": "None up to 923 K in rev-vdW-DF2, r²SCAN+rVV10, optB88-vdW and RPBE. As the precursor lands, a ligand already lets go of much of its hold on the metal, so its binding includes that, and its first barriers aren't those of the whole molecule. Whether a search finds such a form is partly chance, and can make similar precursors' binding differ by over 2 eV. The precursor's carbon has no sink in the model's main runs, so any that stays shuts the face, and limits the growth by assumption. A lack of deposition by the precursor alone, or a window's upper end, is therefore no sign that it's stable. In the other limit, if its carbon can also become graphite with no barrier, which may be too easy, the precursor alone first goes on depositing at 175 °C in rev-vdW-DF2. Only bare C atoms and chains become graphite, so any other fragments can jam the face, and delay that by over 100 K. Near or below the simulated amounts of B*, DFT's layers rebuild the face or react, so their saturation is unsure, and a real face may go on reacting."}, {"member": "CH3OH", "note": "None up to 923 K in rev-vdW-DF2, r²SCAN+rVV10, optB88-vdW and RPBE. As the precursor lands, a ligand already lets go of much of its hold on the metal, so its binding includes that, and its first barriers aren't those of the whole molecule. Whether a search finds such a form is partly chance, and can make similar precursors' binding differ by over 2 eV. The precursor's carbon has no sink in the model's main runs, so any that stays shuts the face, and limits the growth by assumption. A lack of deposition by the precursor alone, or a window's upper end, is therefore no sign that it's stable. In the other limit, if its carbon can also become graphite with no barrier, which may be too easy, the precursor alone first goes on depositing at 175 °C in rev-vdW-DF2. Only bare C atoms and chains become graphite, so any other fragments can jam the face, and delay that by over 100 K."}, {"member": "H2", "note": "None up to 923 K in RPBE. With shared crowding, 598 K. At 300 °C rev-vdW-DF2 favours solid C after Ir(C2H4)2(acac), by 1.10 eV an atom. The model keeps such atoms on top, for another dose to remove, so a real film may be less pure, or that solid. Its outcome depends on steps whose tops weren't found. As the precursor lands, a ligand already lets go of much of its hold on the metal, so its binding includes that, and its first barriers aren't those of the whole molecule. Whether a search finds such a form is partly chance, and can make similar precursors' binding differ by over 2 eV. The precursor's carbon has no sink in the model's main runs, so any that stays shuts the face, and limits the growth by assumption. A lack of deposition by the precursor alone, or a window's upper end, is therefore no sign that it's stable. In the other limit, if its carbon can also become graphite with no barrier, which may be too easy, the precursor alone first goes on depositing at 175 °C in rev-vdW-DF2. Only bare C atoms and chains become graphite, so any other fragments can jam the face, and delay that by over 100 K.", "rev-vdW-DF2": 448.0, "r²SCAN+rVV10": 473.0, "optB88-vdW": 473.0}, {"member": "H2O", "note": "With shared crowding, 923 K. At 300 °C rev-vdW-DF2 favours solid C after Ir(C2H4)2(acac), by 1.07 eV an atom. The model keeps such atoms on top, for another dose to remove, so a real film may be less pure, or that solid. As the precursor lands, a ligand already lets go of much of its hold on the metal, so its binding includes that, and its first barriers aren't those of the whole molecule. Whether a search finds such a form is partly chance, and can make similar precursors' binding differ by over 2 eV. The precursor's carbon has no sink in the model's main runs, so any that stays shuts the face, and limits the growth by assumption. A lack of deposition by the precursor alone, or a window's upper end, is therefore no sign that it's stable. In the other limit, if its carbon can also become graphite with no barrier, which may be too easy, the precursor alone first goes on depositing at 175 °C in rev-vdW-DF2. Only bare C atoms and chains become graphite, so any other fragments can jam the face, and delay that by over 100 K.", "rev-vdW-DF2": 448.0, "r²SCAN+rVV10": 448.0, "optB88-vdW": 473.0, "RPBE": 448.0}, {"member": "HCOOH", "note": "With shared crowding, 873 K. The cycles already deposit from 523 K in rev-vdW-DF2 (solid C), 573 K in r²SCAN+rVV10 (solid C) and 523 K in optB88-vdW (solid C), and only the favouring of that solid keeps this from counting. How much of it would form wasn't calculated. As the precursor lands, a ligand already lets go of much of its hold on the metal, so its binding includes that, and its first barriers aren't those of the whole molecule. Whether a search finds such a form is partly chance, and can make similar precursors' binding differ by over 2 eV. The precursor's carbon has no sink in the model's main runs, so any that stays shuts the face, and limits the growth by assumption. A lack of deposition by the precursor alone, or a window's upper end, is therefore no sign that it's stable. In the other limit, if its carbon can also become graphite with no barrier, which may be too easy, the precursor alone first goes on depositing at 175 °C in rev-vdW-DF2. Only bare C atoms and chains become graphite, so any other fragments can jam the face, and delay that by over 100 K. At 250 to 275 and 400 °C in rev-vdW-DF2 the cycles don't settle, but swing, and their mean is given. Such swings need the model's uniform layer, and may not be real.", "rev-vdW-DF2": 798.0, "r²SCAN+rVV10": 898.0, "optB88-vdW": 798.0, "RPBE": 573.0}, {"member": "N2H4", "note": "With shared crowding, 673 K. The cycles already deposit from 573 K in optB88-vdW (solid C), and only the favouring of that solid keeps this from counting. How much of it would form wasn't calculated. At 375 °C rev-vdW-DF2 favours solid C after Ir(C2H4)2(acac), by 1.10 eV an atom. The model keeps such atoms on top, for another dose to remove, so a real film may be less pure, or that solid. As the precursor lands, a ligand already lets go of much of its hold on the metal, so its binding includes that, and its first barriers aren't those of the whole molecule. Whether a search finds such a form is partly chance, and can make similar precursors' binding differ by over 2 eV. The precursor's carbon has no sink in the model's main runs, so any that stays shuts the face, and limits the growth by assumption. A lack of deposition by the precursor alone, or a window's upper end, is therefore no sign that it's stable. In the other limit, if its carbon can also become graphite with no barrier, which may be too easy, the precursor alone first goes on depositing at 175 °C in rev-vdW-DF2. Only bare C atoms and chains become graphite, so any other fragments can jam the face, and delay that by over 100 K. Near or below the simulated amounts of C*, DFT's layers rebuild the face or react, so their saturation is unsure, and a real face may go on reacting.", "rev-vdW-DF2": 598.0, "r²SCAN+rVV10": 623.0, "optB88-vdW": 598.0, "RPBE": 573.0}, {"member": "NH3", "note": "With shared crowding, none. At 375 °C rev-vdW-DF2 favours solid C after Ir(C2H4)2(acac), by 1.10 eV an atom. The model keeps such atoms on top, for another dose to remove, so a real film may be less pure, or that solid. As the precursor lands, a ligand already lets go of much of its hold on the metal, so its binding includes that, and its first barriers aren't those of the whole molecule. Whether a search finds such a form is partly chance, and can make similar precursors' binding differ by over 2 eV. The precursor's carbon has no sink in the model's main runs, so any that stays shuts the face, and limits the growth by assumption. A lack of deposition by the precursor alone, or a window's upper end, is therefore no sign that it's stable. In the other limit, if its carbon can also become graphite with no barrier, which may be too easy, the precursor alone first goes on depositing at 175 °C in rev-vdW-DF2. Only bare C atoms and chains become graphite, so any other fragments can jam the face, and delay that by over 100 K. At 300 to 325 °C in optB88-vdW the cycles don't settle, but swing, and their mean is given. Such swings need the model's uniform layer, and may not be real.", "rev-vdW-DF2": 623.0, "r²SCAN+rVV10": 648.0, "optB88-vdW": 598.0, "RPBE": 773.0}, {"member": "O2", "note": "None up to 923 K in RPBE. Perhaps lower in rev-vdW-DF2. With shared crowding, 523 K. At 200 °C rev-vdW-DF2 favours solid C after Ir(C2H4)2(acac), by 1.00 eV an atom; and IrO2 after O2, by 0.51 eV an atom. The model keeps such atoms on top, for another dose to remove, so a real film may be less pure, or that solid. As the precursor lands, a ligand already lets go of much of its hold on the metal, so its binding includes that, and its first barriers aren't those of the whole molecule. Whether a search finds such a form is partly chance, and can make similar precursors' binding differ by over 2 eV. The precursor's carbon has no sink in the model's main runs, so any that stays shuts the face, and limits the growth by assumption. A lack of deposition by the precursor alone, or a window's upper end, is therefore no sign that it's stable. In the other limit, if its carbon can also become graphite with no barrier, which may be too easy, the precursor alone first goes on depositing at 175 °C in rev-vdW-DF2. Only bare C atoms and chains become graphite, so any other fragments can jam the face, and delay that by over 100 K. IrO2 or IrO3 leaves as fast as its vapour pressure in the model allows at 325 to 650 °C in rev-vdW-DF2; 500 to 650 °C in r²SCAN+rVV10; 350 to 650 °C in optB88-vdW. That rate is an upper bound, and the pressure can be several powers of ten off, so any etching, onset or end of growth there is unsure. Up to 400 °C the film is etched as IrO3 in only some functionals (400 °C in rev-vdW-DF2; 50 to 400 °C in RPBE), so that may be their error. At 50 °C that gas's vapour pressure is about 1e-21 Pa in rev-vdW-DF2, 1e-30 Pa in r²SCAN+rVV10, 1e-22 Pa in optB88-vdW and 1e2 Pa in RPBE.", "rev-vdW-DF2": 323.0, "r²SCAN+rVV10": 373.0, "optB88-vdW": 348.0}, {"member": "O2 and then H2", "note": "None up to 923 K in RPBE. With shared crowding, 448 K. The cycles already deposit from 323 K in rev-vdW-DF2 (solid C), and only the favouring of that solid keeps this from counting. How much of it would form wasn't calculated. At 225 °C rev-vdW-DF2 favours solid C after Ir(C2H4)2(acac), by 1.11 eV an atom; and IrO2 after O2, by 0.49 eV an atom. The model keeps such atoms on top, for another dose to remove, so a real film may be less pure, or that solid. As the precursor lands, a ligand already lets go of much of its hold on the metal, so its binding includes that, and its first barriers aren't those of the whole molecule. Whether a search finds such a form is partly chance, and can make similar precursors' binding differ by over 2 eV. The precursor's carbon has no sink in the model's main runs, so any that stays shuts the face, and limits the growth by assumption. A lack of deposition by the precursor alone, or a window's upper end, is therefore no sign that it's stable. In the other limit, if its carbon can also become graphite with no barrier, which may be too easy, the precursor alone first goes on depositing at 175 °C in rev-vdW-DF2. Only bare C atoms and chains become graphite, so any other fragments can jam the face, and delay that by over 100 K. IrO2 or IrO3 leaves as fast as its vapour pressure in the model allows at 325 to 650 °C in rev-vdW-DF2; 500 to 650 °C in r²SCAN+rVV10; 350 to 650 °C in optB88-vdW. That rate is an upper bound, and the pressure can be several powers of ten off, so any etching, onset or end of growth there is unsure. Up to 400 °C the film is etched as IrO3 in only some functionals (375 to 400 °C in rev-vdW-DF2; 400 °C in optB88-vdW; 50 to 400 °C in RPBE), so that may be their error. At 50 °C that gas's vapour pressure is about 1e-21 Pa in rev-vdW-DF2, 1e-30 Pa in r²SCAN+rVV10, 1e-22 Pa in optB88-vdW and 1e2 Pa in RPBE.", "rev-vdW-DF2": 373.0, "r²SCAN+rVV10": 373.0, "optB88-vdW": 348.0}, {"member": "O3", "note": "None up to 923 K in RPBE. Perhaps lower in rev-vdW-DF2. With shared crowding, 523 K. At 200 °C rev-vdW-DF2 favours solid C after Ir(C2H4)2(acac), by 1.00 eV an atom; and IrO2 after O3, by 0.51 eV an atom. The model keeps such atoms on top, for another dose to remove, so a real film may be less pure, or that solid. As the precursor lands, a ligand already lets go of much of its hold on the metal, so its binding includes that, and its first barriers aren't those of the whole molecule. Whether a search finds such a form is partly chance, and can make similar precursors' binding differ by over 2 eV. The precursor's carbon has no sink in the model's main runs, so any that stays shuts the face, and limits the growth by assumption. A lack of deposition by the precursor alone, or a window's upper end, is therefore no sign that it's stable. In the other limit, if its carbon can also become graphite with no barrier, which may be too easy, the precursor alone first goes on depositing at 175 °C in rev-vdW-DF2. Only bare C atoms and chains become graphite, so any other fragments can jam the face, and delay that by over 100 K. IrO2 or IrO3 leaves as fast as its vapour pressure in the model allows at 325 to 650 °C in rev-vdW-DF2; 500 to 650 °C in r²SCAN+rVV10; 350 to 650 °C in optB88-vdW. That rate is an upper bound, and the pressure can be several powers of ten off, so any etching, onset or end of growth there is unsure. Up to 400 °C the film is etched as IrO3 in only some functionals (400 °C in rev-vdW-DF2; 50 to 400 °C in RPBE), so that may be their error. At 50 °C that gas's vapour pressure is about 1e-21 Pa in rev-vdW-DF2, 1e-30 Pa in r²SCAN+rVV10, 1e-22 Pa in optB88-vdW and 1e2 Pa in RPBE.", "rev-vdW-DF2": 323.0, "r²SCAN+rVV10": 373.0, "optB88-vdW": 348.0}, {"member": "O3 and then H2", "note": "None up to 923 K in RPBE. With shared crowding, 448 K. The cycles already deposit from 323 K in rev-vdW-DF2 (solid C), and only the favouring of that solid keeps this from counting. How much of it would form wasn't calculated. At 225 °C rev-vdW-DF2 favours solid C after Ir(C2H4)2(acac), by 1.11 eV an atom; and IrO2 after O3, by 0.49 eV an atom. The model keeps such atoms on top, for another dose to remove, so a real film may be less pure, or that solid. As the precursor lands, a ligand already lets go of much of its hold on the metal, so its binding includes that, and its first barriers aren't those of the whole molecule. Whether a search finds such a form is partly chance, and can make similar precursors' binding differ by over 2 eV. The precursor's carbon has no sink in the model's main runs, so any that stays shuts the face, and limits the growth by assumption. A lack of deposition by the precursor alone, or a window's upper end, is therefore no sign that it's stable. In the other limit, if its carbon can also become graphite with no barrier, which may be too easy, the precursor alone first goes on depositing at 175 °C in rev-vdW-DF2. Only bare C atoms and chains become graphite, so any other fragments can jam the face, and delay that by over 100 K. IrO2 or IrO3 leaves as fast as its vapour pressure in the model allows at 325 to 650 °C in rev-vdW-DF2; 500 to 650 °C in r²SCAN+rVV10; 350 to 650 °C in optB88-vdW. That rate is an upper bound, and the pressure can be several powers of ten off, so any etching, onset or end of growth there is unsure. At 100 °C in r²SCAN+rVV10 the cycles don't settle, but swing, and their mean is given. Such swings need the model's uniform layer, and may not be real. Up to 400 °C the film is etched as IrO3 in only some functionals (375 to 400 °C in rev-vdW-DF2; 400 °C in optB88-vdW; 50 to 400 °C in RPBE), so that may be their error. At 50 °C that gas's vapour pressure is about 1e-21 Pa in rev-vdW-DF2, 1e-30 Pa in r²SCAN+rVV10, 1e-22 Pa in optB88-vdW and 1e2 Pa in RPBE.", "rev-vdW-DF2": 373.0, "r²SCAN+rVV10": 373.0, "optB88-vdW": 348.0}, {"member": "Si2H6", "note": "None up to 923 K in rev-vdW-DF2, r²SCAN+rVV10, optB88-vdW and RPBE. As the precursor lands, a ligand already lets go of much of its hold on the metal, so its binding includes that, and its first barriers aren't those of the whole molecule. Whether a search finds such a form is partly chance, and can make similar precursors' binding differ by over 2 eV. The precursor's carbon has no sink in the model's main runs, so any that stays shuts the face, and limits the growth by assumption. A lack of deposition by the precursor alone, or a window's upper end, is therefore no sign that it's stable. In the other limit, if its carbon can also become graphite with no barrier, which may be too easy, the precursor alone first goes on depositing at 175 °C in rev-vdW-DF2. Only bare C atoms and chains become graphite, so any other fragments can jam the face, and delay that by over 100 K."}, {"member": "SiH4", "note": "None up to 923 K in rev-vdW-DF2, r²SCAN+rVV10, optB88-vdW and RPBE. As the precursor lands, a ligand already lets go of much of its hold on the metal, so its binding includes that, and its first barriers aren't those of the whole molecule. Whether a search finds such a form is partly chance, and can make similar precursors' binding differ by over 2 eV. The precursor's carbon has no sink in the model's main runs, so any that stays shuts the face, and limits the growth by assumption. A lack of deposition by the precursor alone, or a window's upper end, is therefore no sign that it's stable. In the other limit, if its carbon can also become graphite with no barrier, which may be too easy, the precursor alone first goes on depositing at 175 °C in rev-vdW-DF2. Only bare C atoms and chains become graphite, so any other fragments can jam the face, and delay that by over 100 K."}], "agreement": {"margin": 25.0, "all methods but RPBE": {"on_each_member's_sign": {"agree": 9, "disagree": 0}, "on_each_pair's_order": {"agree": 28, "disagree": 0, "too_close_to_tell": 8}}, "all methods": {"on_each_member's_sign": {"agree": 9, "disagree": 0}, "on_each_pair's_order": {"agree": 26, "disagree": 1, "too_close_to_tell": 9}}, "r²SCAN+rVV10 against rev-vdW-DF2": {"on_each_member's_sign": {"agree": 9, "disagree": 0}, "on_each_pair's_order": {"agree": 28, "disagree": 0, "too_close_to_tell": 8}, "mean_difference": 30.6, "mean_absolute_difference_as_percent_of_the_mean_size": 6.4, "mean_absolute_difference_in_changes_between_members_as_percent_of_their_mean_size": 19.5}, "optB88-vdW against rev-vdW-DF2": {"on_each_member's_sign": {"agree": 9, "disagree": 0}, "on_each_pair's_order": {"agree": 28, "disagree": 0, "too_close_to_tell": 8}, "mean_difference": 2.78, "mean_absolute_difference_as_percent_of_the_mean_size": 4.1, "mean_absolute_difference_in_changes_between_members_as_percent_of_their_mean_size": 14.3}, "RPBE against rev-vdW-DF2": {"on_each_member's_sign": {"agree": 4, "disagree": 0}, "on_each_pair's_order": {"agree": 3, "disagree": 1, "too_close_to_tell": 2}, "mean_difference": -25.0, "mean_absolute_difference_as_percent_of_the_mean_size": 16.2, "mean_absolute_difference_in_changes_between_members_as_percent_of_their_mean_size": 107.0}}}, {"quantity": "the width of the film's window of self-limited growth up to 400 °C, in K (25 for each temperature in it)", "methods_and_checks": ["Our own mean-field simulations of thermal ALD on one face of the film, every 25 °C from 50 to 650 °C, with rate constants from plane-wave DFT: rev-vdW-DF2's structures and vibrations, and each functional's single points. Doses are 10 Pa of the precursor for 2 s and 100 Pa of each co-reactant for 10 s. optB88-vdW is close kin to rev-vdW-DF2, and RPBE has no dispersion, which can give a molecule a false barrier to landing. The model has only the film's own surface and buries free carbon only where a quantity says so, so it can miss the decomposition that ends a real window. It assumes that by-products never return, so that an uphill cycle can run, that a dose of Si or B limits itself, and that just one layer of a compound film can react in a cycle, and mixes freely. It also assumes that H and a co-reactant's own species don't crowd the precursor's, though in DFT's layers they do. Many windows rest on that, so a note gives rev-vdW-DF2's value with shared crowding where it differs. Each cycle has its own list of steps, whose choice can change a carbon-bearing precursor's growth hundreds of times, and decide whether there is any. A full layer can jam, since a step's products need their whole size in it, which can give a false lack of growth. Growth can be very sensitive to those sizes: making one residue 7% smaller cut one cycle's a hundredfold, and giving fragments that differ only in H their own sizes, in place of one, moved some onsets by over 200 K, in several functionals alike. Growth counts as the film's where it's near its composition, the precursor doesn't go on depositing with its residues, and no one foreign solid stays favoured, with over one atom a nm² of its foreign elements on the face, through all the doses (in unlimited growth, the precursor's) of the last cycle, or of most of the last ones where they swing. One usually is after some dose, so a real film may be impure. Growth doesn't count as self-limited where a longer dose of the precursor, or of a co-reactant with Al or Zn, was found to raise the deposit steeply, to several layers. All four functionals put every checked deposition from a halide, a carbonyl or RuO4 too far uphill, by about half of its enthalpy's mean size, so a lack of growth, or etching, may be false even where they agree. This model missed our pass mark against published processes (70% of each outcome right, and temperatures within 50 K, better than guessing their median and 75% in order). So did an earlier version, whose cases guided its changes. It ran at its own doses, on flat faces, and is fitted to no case, but wasn't built blind to any. Growth counted, self-limited or not, at any temperature that the paper tried, unless one foreign solid stayed favoured. The figures are rev-vdW-DF2's. Its new cases are too few for a pass. Of 6 processes that grew the metal, it grew it in 3, but all of those are just old cases with one more dose. In 6 that grew an oxide or a nitride, it grew no metal, but nothing else either. For 7 precursors, its temperatures of decomposition were a mean 219 K from the published ones (42% of the absolute temperature; +162 K with its sign), or 120 K (23%; +40 K) if their carbon can become graphite, against 85 K for guessing their median. Many of the published ones are only upper bounds, and one is disputed. On the old cases, which are no test of the changes, it grew the metal in 19 of the 24 that did (RPBE in 4, and rev-vdW-DF2 in 2 if every adsorbate crowds every other), and wrongly in 3 of the 11 that didn't. It was off by 78 K (16%; +58 K) in 18 lowest reported temperatures of growth, against 47 K for guessing, and by 267 K (50%; +255 K) in 8 of decomposition, or 126 K (24%; +37 K) with graphite, against 86 K. Temperatures outside 50 to 650 °C count as those ends, and without graphite 9 of the 15 precursors didn't decompose below 650 °C. Most of the processes that grew the metal burn the ligands of Ru, Rh or Ir, and none confirms the model's growth from a chloride, or of a silicide or an aluminide. The model also missed our pass mark on published processes for Co, Cu, Ni, Pt, W and four nitrides, with no silicide or aluminide among them. They were listed beforehand, but the model was then changed after runs on closely related cycles, and a few weren't calculated. In rev-vdW-DF2 it grew the metal in 13 of 15 that did (7 if every adsorbate crowds every other, and 4 in RPBE), though two of those were only a Cu precursor's own decomposition. The count stayed at 13 until more of nitrogen's steps were added, which made it 14, but that came after these results had been seen, so the gain is no test. It grew the metal in just 2 of 12 more that had been set aside as poorer tests. It grew a conducting nitride in 2 of 10 that did, and only from 450 °C. Of 28 that gave an oxide, another nitride or nothing, it wrongly grew the conductor in 11 (4 with that crowding), and nothing in 14. With O₂ or O₃ as the only co-reactant, all 12 processes of Co, Cu, Ni and W really gave oxides, but it gave the metal in 7. It was off by a mean 122 K (23% of the absolute temperature; +89 K with its sign) in 11 lowest reported temperatures of growth, most of all on the nitrides, against 79 K for guessing their median. In 11 temperatures of decomposition, many only bounds and none on Cu or Ni, it was off by 264 K (51%; +264 K), or 135 K (26%; +84 K) with graphite, against 66 K. Those figures count as 650 °C the 2 that didn't grow below that, and the 7 that didn't decompose (1 with graphite)."], "members": [{"member": "B2H6", "note": "As the precursor lands, a ligand already lets go of much of its hold on the metal, so its binding includes that, and its first barriers aren't those of the whole molecule. Whether a search finds such a form is partly chance, and can make similar precursors' binding differ by over 2 eV. The precursor's carbon has no sink in the model's main runs, so any that stays shuts the face, and limits the growth by assumption. A lack of deposition by the precursor alone, or a window's upper end, is therefore no sign that it's stable. In the other limit, if its carbon can also become graphite with no barrier, which may be too easy, the precursor alone first goes on depositing at 175 °C in rev-vdW-DF2. Only bare C atoms and chains become graphite, so any other fragments can jam the face, and delay that by over 100 K. Near or below the simulated amounts of B*, DFT's layers rebuild the face or react, so their saturation is unsure, and a real face may go on reacting.", "rev-vdW-DF2": 0.0, "r²SCAN+rVV10": 0.0, "optB88-vdW": 0.0, "RPBE": 0.0}, {"member": "CH3OH", "note": "As the precursor lands, a ligand already lets go of much of its hold on the metal, so its binding includes that, and its first barriers aren't those of the whole molecule. Whether a search finds such a form is partly chance, and can make similar precursors' binding differ by over 2 eV. The precursor's carbon has no sink in the model's main runs, so any that stays shuts the face, and limits the growth by assumption. A lack of deposition by the precursor alone, or a window's upper end, is therefore no sign that it's stable. In the other limit, if its carbon can also become graphite with no barrier, which may be too easy, the precursor alone first goes on depositing at 175 °C in rev-vdW-DF2. Only bare C atoms and chains become graphite, so any other fragments can jam the face, and delay that by over 100 K.", "rev-vdW-DF2": 0.0, "r²SCAN+rVV10": 0.0, "optB88-vdW": 0.0, "RPBE": 0.0}, {"member": "H2", "note": "With shared crowding, 100 K. The precursor's own deposition leaves 0 K of rev-vdW-DF2's window if its carbon can also become graphite with no barrier. At 300 °C rev-vdW-DF2 favours solid C after Ir(C2H4)2(acac), by 1.10 eV an atom. The model keeps such atoms on top, for another dose to remove, so a real film may be less pure, or that solid. Its outcome depends on steps whose tops weren't found. As the precursor lands, a ligand already lets go of much of its hold on the metal, so its binding includes that, and its first barriers aren't those of the whole molecule. Whether a search finds such a form is partly chance, and can make similar precursors' binding differ by over 2 eV. The precursor's carbon has no sink in the model's main runs, so any that stays shuts the face, and limits the growth by assumption. A lack of deposition by the precursor alone, or a window's upper end, is therefore no sign that it's stable. In the other limit, if its carbon can also become graphite with no barrier, which may be too easy, the precursor alone first goes on depositing at 175 °C in rev-vdW-DF2. Only bare C atoms and chains become graphite, so any other fragments can jam the face, and delay that by over 100 K.", "rev-vdW-DF2": 250.0, "r²SCAN+rVV10": 225.0, "optB88-vdW": 225.0, "RPBE": 0.0}, {"member": "H2O", "note": "With shared crowding, 0 K. The precursor's own deposition leaves 0 K of rev-vdW-DF2's window if its carbon can also become graphite with no barrier. At 300 °C rev-vdW-DF2 favours solid C after Ir(C2H4)2(acac), by 1.07 eV an atom. The model keeps such atoms on top, for another dose to remove, so a real film may be less pure, or that solid. As the precursor lands, a ligand already lets go of much of its hold on the metal, so its binding includes that, and its first barriers aren't those of the whole molecule. Whether a search finds such a form is partly chance, and can make similar precursors' binding differ by over 2 eV. The precursor's carbon has no sink in the model's main runs, so any that stays shuts the face, and limits the growth by assumption. A lack of deposition by the precursor alone, or a window's upper end, is therefore no sign that it's stable. In the other limit, if its carbon can also become graphite with no barrier, which may be too easy, the precursor alone first goes on depositing at 175 °C in rev-vdW-DF2. Only bare C atoms and chains become graphite, so any other fragments can jam the face, and delay that by over 100 K.", "rev-vdW-DF2": 250.0, "r²SCAN+rVV10": 250.0, "optB88-vdW": 225.0, "RPBE": 250.0}, {"member": "HCOOH", "note": "As the precursor lands, a ligand already lets go of much of its hold on the metal, so its binding includes that, and its first barriers aren't those of the whole molecule. Whether a search finds such a form is partly chance, and can make similar precursors' binding differ by over 2 eV. The precursor's carbon has no sink in the model's main runs, so any that stays shuts the face, and limits the growth by assumption. A lack of deposition by the precursor alone, or a window's upper end, is therefore no sign that it's stable. In the other limit, if its carbon can also become graphite with no barrier, which may be too easy, the precursor alone first goes on depositing at 175 °C in rev-vdW-DF2. Only bare C atoms and chains become graphite, so any other fragments can jam the face, and delay that by over 100 K. At 250 to 275 and 400 °C in rev-vdW-DF2 the cycles don't settle, but swing, and their mean is given. Such swings need the model's uniform layer, and may not be real.", "rev-vdW-DF2": 0.0, "r²SCAN+rVV10": 0.0, "optB88-vdW": 0.0, "RPBE": 125.0}, {"member": "N2H4", "note": "With shared crowding, 25 K. The precursor's own deposition leaves 0 K of rev-vdW-DF2's window if its carbon can also become graphite with no barrier. At 375 °C rev-vdW-DF2 favours solid C after Ir(C2H4)2(acac), by 1.10 eV an atom. The model keeps such atoms on top, for another dose to remove, so a real film may be less pure, or that solid. As the precursor lands, a ligand already lets go of much of its hold on the metal, so its binding includes that, and its first barriers aren't those of the whole molecule. Whether a search finds such a form is partly chance, and can make similar precursors' binding differ by over 2 eV. The precursor's carbon has no sink in the model's main runs, so any that stays shuts the face, and limits the growth by assumption. A lack of deposition by the precursor alone, or a window's upper end, is therefore no sign that it's stable. In the other limit, if its carbon can also become graphite with no barrier, which may be too easy, the precursor alone first goes on depositing at 175 °C in rev-vdW-DF2. Only bare C atoms and chains become graphite, so any other fragments can jam the face, and delay that by over 100 K. Near or below the simulated amounts of C*, DFT's layers rebuild the face or react, so their saturation is unsure, and a real face may go on reacting.", "rev-vdW-DF2": 100.0, "r²SCAN+rVV10": 75.0, "optB88-vdW": 100.0, "RPBE": 125.0}, {"member": "NH3", "note": "With shared crowding, 0 K. The precursor's own deposition leaves 0 K of rev-vdW-DF2's window if its carbon can also become graphite with no barrier. At 375 °C rev-vdW-DF2 favours solid C after Ir(C2H4)2(acac), by 1.10 eV an atom. The model keeps such atoms on top, for another dose to remove, so a real film may be less pure, or that solid. As the precursor lands, a ligand already lets go of much of its hold on the metal, so its binding includes that, and its first barriers aren't those of the whole molecule. Whether a search finds such a form is partly chance, and can make similar precursors' binding differ by over 2 eV. The precursor's carbon has no sink in the model's main runs, so any that stays shuts the face, and limits the growth by assumption. A lack of deposition by the precursor alone, or a window's upper end, is therefore no sign that it's stable. In the other limit, if its carbon can also become graphite with no barrier, which may be too easy, the precursor alone first goes on depositing at 175 °C in rev-vdW-DF2. Only bare C atoms and chains become graphite, so any other fragments can jam the face, and delay that by over 100 K. At 300 to 325 °C in optB88-vdW the cycles don't settle, but swing, and their mean is given. Such swings need the model's uniform layer, and may not be real.", "rev-vdW-DF2": 75.0, "r²SCAN+rVV10": 50.0, "optB88-vdW": 100.0, "RPBE": 0.0}, {"member": "O2", "note": "With shared crowding, 150 K. The precursor's own deposition leaves 125 K of rev-vdW-DF2's window if its carbon can also become graphite with no barrier. At 200 °C rev-vdW-DF2 favours solid C after Ir(C2H4)2(acac), by 1.00 eV an atom; and IrO2 after O2, by 0.51 eV an atom. The model keeps such atoms on top, for another dose to remove, so a real film may be less pure, or that solid. As the precursor lands, a ligand already lets go of much of its hold on the metal, so its binding includes that, and its first barriers aren't those of the whole molecule. Whether a search finds such a form is partly chance, and can make similar precursors' binding differ by over 2 eV. The precursor's carbon has no sink in the model's main runs, so any that stays shuts the face, and limits the growth by assumption. A lack of deposition by the precursor alone, or a window's upper end, is therefore no sign that it's stable. In the other limit, if its carbon can also become graphite with no barrier, which may be too easy, the precursor alone first goes on depositing at 175 °C in rev-vdW-DF2. Only bare C atoms and chains become graphite, so any other fragments can jam the face, and delay that by over 100 K. IrO2 or IrO3 leaves as fast as its vapour pressure in the model allows at 325 to 650 °C in rev-vdW-DF2; 500 to 650 °C in r²SCAN+rVV10; 350 to 650 °C in optB88-vdW. That rate is an upper bound, and the pressure can be several powers of ten off, so any etching, onset or end of growth there is unsure. Up to 400 °C the film is etched as IrO3 in only some functionals (400 °C in rev-vdW-DF2; 50 to 400 °C in RPBE), so that may be their error. At 50 °C that gas's vapour pressure is about 1e-21 Pa in rev-vdW-DF2, 1e-30 Pa in r²SCAN+rVV10, 1e-22 Pa in optB88-vdW and 1e2 Pa in RPBE.", "rev-vdW-DF2": 325.0, "r²SCAN+rVV10": 325.0, "optB88-vdW": 325.0, "RPBE": 0.0}, {"member": "O2 and then H2", "note": "With shared crowding, 200 K. The precursor's own deposition leaves 75 K of rev-vdW-DF2's window if its carbon can also become graphite with no barrier. At 225 °C rev-vdW-DF2 favours solid C after Ir(C2H4)2(acac), by 1.11 eV an atom; and IrO2 after O2, by 0.49 eV an atom. The model keeps such atoms on top, for another dose to remove, so a real film may be less pure, or that solid. As the precursor lands, a ligand already lets go of much of its hold on the metal, so its binding includes that, and its first barriers aren't those of the whole molecule. Whether a search finds such a form is partly chance, and can make similar precursors' binding differ by over 2 eV. The precursor's carbon has no sink in the model's main runs, so any that stays shuts the face, and limits the growth by assumption. A lack of deposition by the precursor alone, or a window's upper end, is therefore no sign that it's stable. In the other limit, if its carbon can also become graphite with no barrier, which may be too easy, the precursor alone first goes on depositing at 175 °C in rev-vdW-DF2. Only bare C atoms and chains become graphite, so any other fragments can jam the face, and delay that by over 100 K. IrO2 or IrO3 leaves as fast as its vapour pressure in the model allows at 325 to 650 °C in rev-vdW-DF2; 500 to 650 °C in r²SCAN+rVV10; 350 to 650 °C in optB88-vdW. That rate is an upper bound, and the pressure can be several powers of ten off, so any etching, onset or end of growth there is unsure. Up to 400 °C the film is etched as IrO3 in only some functionals (375 to 400 °C in rev-vdW-DF2; 400 °C in optB88-vdW; 50 to 400 °C in RPBE), so that may be their error. At 50 °C that gas's vapour pressure is about 1e-21 Pa in rev-vdW-DF2, 1e-30 Pa in r²SCAN+rVV10, 1e-22 Pa in optB88-vdW and 1e2 Pa in RPBE.", "rev-vdW-DF2": 275.0, "r²SCAN+rVV10": 325.0, "optB88-vdW": 325.0, "RPBE": 0.0}, {"member": "O3", "note": "With shared crowding, 150 K. The precursor's own deposition leaves 125 K of rev-vdW-DF2's window if its carbon can also become graphite with no barrier. At 200 °C rev-vdW-DF2 favours solid C after Ir(C2H4)2(acac), by 1.00 eV an atom; and IrO2 after O3, by 0.51 eV an atom. The model keeps such atoms on top, for another dose to remove, so a real film may be less pure, or that solid. As the precursor lands, a ligand already lets go of much of its hold on the metal, so its binding includes that, and its first barriers aren't those of the whole molecule. Whether a search finds such a form is partly chance, and can make similar precursors' binding differ by over 2 eV. The precursor's carbon has no sink in the model's main runs, so any that stays shuts the face, and limits the growth by assumption. A lack of deposition by the precursor alone, or a window's upper end, is therefore no sign that it's stable. In the other limit, if its carbon can also become graphite with no barrier, which may be too easy, the precursor alone first goes on depositing at 175 °C in rev-vdW-DF2. Only bare C atoms and chains become graphite, so any other fragments can jam the face, and delay that by over 100 K. IrO2 or IrO3 leaves as fast as its vapour pressure in the model allows at 325 to 650 °C in rev-vdW-DF2; 500 to 650 °C in r²SCAN+rVV10; 350 to 650 °C in optB88-vdW. That rate is an upper bound, and the pressure can be several powers of ten off, so any etching, onset or end of growth there is unsure. Up to 400 °C the film is etched as IrO3 in only some functionals (400 °C in rev-vdW-DF2; 50 to 400 °C in RPBE), so that may be their error. At 50 °C that gas's vapour pressure is about 1e-21 Pa in rev-vdW-DF2, 1e-30 Pa in r²SCAN+rVV10, 1e-22 Pa in optB88-vdW and 1e2 Pa in RPBE.", "rev-vdW-DF2": 325.0, "r²SCAN+rVV10": 325.0, "optB88-vdW": 325.0, "RPBE": 0.0}, {"member": "O3 and then H2", "note": "With shared crowding, 200 K. The precursor's own deposition leaves 75 K of rev-vdW-DF2's window if its carbon can also become graphite with no barrier. At 225 °C rev-vdW-DF2 favours solid C after Ir(C2H4)2(acac), by 1.11 eV an atom; and IrO2 after O3, by 0.49 eV an atom. The model keeps such atoms on top, for another dose to remove, so a real film may be less pure, or that solid. As the precursor lands, a ligand already lets go of much of its hold on the metal, so its binding includes that, and its first barriers aren't those of the whole molecule. Whether a search finds such a form is partly chance, and can make similar precursors' binding differ by over 2 eV. The precursor's carbon has no sink in the model's main runs, so any that stays shuts the face, and limits the growth by assumption. A lack of deposition by the precursor alone, or a window's upper end, is therefore no sign that it's stable. In the other limit, if its carbon can also become graphite with no barrier, which may be too easy, the precursor alone first goes on depositing at 175 °C in rev-vdW-DF2. Only bare C atoms and chains become graphite, so any other fragments can jam the face, and delay that by over 100 K. IrO2 or IrO3 leaves as fast as its vapour pressure in the model allows at 325 to 650 °C in rev-vdW-DF2; 500 to 650 °C in r²SCAN+rVV10; 350 to 650 °C in optB88-vdW. That rate is an upper bound, and the pressure can be several powers of ten off, so any etching, onset or end of growth there is unsure. At 100 °C in r²SCAN+rVV10 the cycles don't settle, but swing, and their mean is given. Such swings need the model's uniform layer, and may not be real. Up to 400 °C the film is etched as IrO3 in only some functionals (375 to 400 °C in rev-vdW-DF2; 400 °C in optB88-vdW; 50 to 400 °C in RPBE), so that may be their error. At 50 °C that gas's vapour pressure is about 1e-21 Pa in rev-vdW-DF2, 1e-30 Pa in r²SCAN+rVV10, 1e-22 Pa in optB88-vdW and 1e2 Pa in RPBE.", "rev-vdW-DF2": 275.0, "r²SCAN+rVV10": 325.0, "optB88-vdW": 325.0, "RPBE": 0.0}, {"member": "Si2H6", "note": "As the precursor lands, a ligand already lets go of much of its hold on the metal, so its binding includes that, and its first barriers aren't those of the whole molecule. Whether a search finds such a form is partly chance, and can make similar precursors' binding differ by over 2 eV. The precursor's carbon has no sink in the model's main runs, so any that stays shuts the face, and limits the growth by assumption. A lack of deposition by the precursor alone, or a window's upper end, is therefore no sign that it's stable. In the other limit, if its carbon can also become graphite with no barrier, which may be too easy, the precursor alone first goes on depositing at 175 °C in rev-vdW-DF2. Only bare C atoms and chains become graphite, so any other fragments can jam the face, and delay that by over 100 K.", "rev-vdW-DF2": 0.0, "r²SCAN+rVV10": 0.0, "optB88-vdW": 0.0, "RPBE": 0.0}, {"member": "SiH4", "note": "As the precursor lands, a ligand already lets go of much of its hold on the metal, so its binding includes that, and its first barriers aren't those of the whole molecule. Whether a search finds such a form is partly chance, and can make similar precursors' binding differ by over 2 eV. The precursor's carbon has no sink in the model's main runs, so any that stays shuts the face, and limits the growth by assumption. A lack of deposition by the precursor alone, or a window's upper end, is therefore no sign that it's stable. In the other limit, if its carbon can also become graphite with no barrier, which may be too easy, the precursor alone first goes on depositing at 175 °C in rev-vdW-DF2. Only bare C atoms and chains become graphite, so any other fragments can jam the face, and delay that by over 100 K.", "rev-vdW-DF2": 0.0, "r²SCAN+rVV10": 0.0, "optB88-vdW": 0.0, "RPBE": 0.0}], "agreement": {"margin": 25.0, "all methods but RPBE": {"on_each_member's_sign": {"agree": 8, "disagree": 0, "too_close_to_tell": 5}, "on_each_pair's_order": {"agree": 56, "disagree": 0, "too_close_to_tell": 22}}, "all methods": {"on_each_member's_sign": {"agree": 2, "disagree": 0, "too_close_to_tell": 11}, "on_each_pair's_order": {"agree": 11, "disagree": 15, "too_close_to_tell": 52}}, "r²SCAN+rVV10 against rev-vdW-DF2": {"on_each_member's_sign": {"agree": 8, "disagree": 0, "too_close_to_tell": 5}, "on_each_pair's_order": {"agree": 56, "disagree": 0, "too_close_to_tell": 22}, "mean_difference": 1.92, "mean_absolute_difference_as_percent_of_the_mean_size": 9.3, "mean_absolute_difference_in_changes_between_members_as_percent_of_their_mean_size": 15.0}, "optB88-vdW against rev-vdW-DF2": {"on_each_member's_sign": {"agree": 8, "disagree": 0, "too_close_to_tell": 5}, "on_each_pair's_order": {"agree": 56, "disagree": 0, "too_close_to_tell": 22}, "mean_difference": 5.77, "mean_absolute_difference_as_percent_of_the_mean_size": 9.3, "mean_absolute_difference_in_changes_between_members_as_percent_of_their_mean_size": 15.0}, "RPBE against rev-vdW-DF2": {"on_each_member's_sign": {"agree": 2, "disagree": 0, "too_close_to_tell": 11}, "on_each_pair's_order": {"agree": 11, "disagree": 13, "too_close_to_tell": 54}, "mean_difference": -106.0, "mean_absolute_difference_as_percent_of_the_mean_size": 89.3, "mean_absolute_difference_in_changes_between_members_as_percent_of_their_mean_size": 112.6}}}]}